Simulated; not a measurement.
{"series": "Diffusion of Cu along grain boundaries of Ta (bcc)", "what_changes": "the boundary", "about": "These values are gathered from the members' own records, and the series may have further members that aren't given here. A pair of members is compared in the methods that have both. The methods disagree on it if two put it in opposite orders, each by more than any stated margin, and it's otherwise too close to tell if one is within that margin. Signs are counted likewise. A percentage is null where the mean size is within the margin. Agreement between methods doesn't show that they're right.", "quantities": [{"quantity": "activation energy in the easiest direction, in eV", "methods_and_checks": ["r²SCAN forms and saddles in the DFT code, from a learned potential's search, with the other methods as single points on those structures, scaled to their own lattices. They're at 0 K, with one defect in a small periodic cell. Each activation energy counts from the lowest state in its own cell, so a boundary that binds the mover can have a higher one than the crystal and still carry more. H, B, C, N and O were made to travel only as interstitials. This sort missed its lab check, of activation energies in metals. Differences between guests in one metal were off by 0.41 eV, or 148% of their measured size. Differences between metals' self-diffusion were off by 0.50 eV, or 54% of their measured size. Most guests' measurements are of the triple product, which includes segregation, and were compared with the route's top over the guest in the perfect crystal. The median of three of our higher-energy boundaries stood for a polycrystal. Each was taken in its easiest direction, though a real polycrystal needs the harder ones too."], "members": [{"member": "Σ3 (112)[1-10] symmetric tilt boundary", "r²SCAN": 2.74, "PBEsol": 2.93, "RPBE": 2.8}, {"member": "Σ7 (321)[-111] symmetric tilt boundary", "note": "For Cu in place of Ta, with one Ta vacancy, at the boundary: in this narrow cell it can travel through its periodic image, by a closed row of displaced atoms or by leaving a part of itself behind, which is no lone defect's route. Such forms, and the hops whose proposed paths do so, were set aside. For Cu as an interstitial, or on a site beside an interstitial Ta atom, at the boundary: in this narrow cell it can travel through its periodic image, by a closed row of displaced atoms or by leaving a part of itself behind, which is no lone defect's route. Such forms, and the hops whose proposed paths do so, were set aside. ", "r²SCAN": 1.17, "PBEsol": 1.21, "RPBE": 1.11}, {"member": "Σ11 (332)[1-10] symmetric tilt boundary", "r²SCAN": 2.55, "PBEsol": 2.58, "RPBE": 2.39}, {"member": "Σ9 (114)[1-10] symmetric tilt boundary", "note": "For Cu as an interstitial, or on a site beside an interstitial Ta atom, at the boundary: in this narrow cell it can travel through its periodic image, by a closed row of displaced atoms or by leaving a part of itself behind, which is no lone defect's route. Such forms, and the hops whose proposed paths do so, were set aside. For Cu as an interstitial, or on a site beside an interstitial Ta atom, at the boundary: its highest hop along [1-10] moves 5 atoms at once, by 8.4 Å in all, in a cell only 8.6 Å wide, so its barrier may depend on that width.", "r²SCAN": 2.31, "PBEsol": 2.42, "RPBE": 2.33}, {"member": "Σ3 (111)[1-10] symmetric tilt boundary", "note": "For Cu as an interstitial, or on a site beside an interstitial Ta atom, at the boundary: in this narrow cell it can travel through its periodic image, by a closed row of displaced atoms or by leaving a part of itself behind, which is no lone defect's route. Such forms, and the hops whose proposed paths do so, were set aside. For Cu as an interstitial, or on a site beside an interstitial Ta atom, at the boundary: its highest hop along [1-10] moves 7 atoms at once, by 10.2 Å in all, in a cell only 9.3 Å wide, so its barrier may depend on that width.", "r²SCAN": 2.66, "PBEsol": 2.57, "RPBE": 2.47}, {"member": "Σ5 (310)[001] symmetric tilt boundary", "r²SCAN": 2.18, "PBEsol": 2.34, "RPBE": 2.15}, {"member": "Σ5 (210)[001] symmetric tilt boundary", "r²SCAN": 2.58, "PBEsol": 2.66, "RPBE": 2.52}], "agreement": {"margin": 0.05, "all methods": {"on_each_member's_sign": {"agree": 7, "disagree": 0}, "on_each_pair's_order": {"agree": 18, "disagree": 1, "too_close_to_tell": 2}}, "PBEsol against r²SCAN": {"on_each_member's_sign": {"agree": 7, "disagree": 0}, "on_each_pair's_order": {"agree": 18, "disagree": 1, "too_close_to_tell": 2}, "mean_difference": 0.0743, "mean_absolute_difference_as_percent_of_the_mean_size": 4.3, "mean_absolute_difference_in_changes_between_members_as_percent_of_their_mean_size": 19.7}, "RPBE against r²SCAN": {"on_each_member's_sign": {"agree": 7, "disagree": 0}, "on_each_pair's_order": {"agree": 19, "disagree": 0, "too_close_to_tell": 2}, "mean_difference": -0.06, "mean_absolute_difference_as_percent_of_the_mean_size": 3.6, "mean_absolute_difference_in_changes_between_members_as_percent_of_their_mean_size": 19.2}}}, {"quantity": "segregation energy of the lowest state, in eV (negative where it's bound)", "methods_and_checks": ["r²SCAN forms and saddles in the DFT code, from a learned potential's search, with the other methods as single points on those structures, scaled to their own lattices. They're at 0 K, with one defect in a small periodic cell. Each activation energy counts from the lowest state in its own cell, so a boundary that binds the mover can have a higher one than the crystal and still carry more. H, B, C, N and O were made to travel only as interstitials. This sort missed its lab check, of activation energies in metals. Differences between guests in one metal were off by 0.41 eV, or 148% of their measured size. Differences between metals' self-diffusion were off by 0.50 eV, or 54% of their measured size. Most guests' measurements are of the triple product, which includes segregation, and were compared with the route's top over the guest in the perfect crystal. The median of three of our higher-energy boundaries stood for a polycrystal. Each was taken in its easiest direction, though a real polycrystal needs the harder ones too."], "members": [{"member": "Σ3 (112)[1-10] symmetric tilt boundary", "r²SCAN": -0.07, "PBEsol": -0.06, "RPBE": -0.06}, {"member": "Σ7 (321)[-111] symmetric tilt boundary", "note": "For Cu in place of Ta, with one Ta vacancy, at the boundary: in this narrow cell it can travel through its periodic image, by a closed row of displaced atoms or by leaving a part of itself behind, which is no lone defect's route. Such forms, and the hops whose proposed paths do so, were set aside. For Cu as an interstitial, or on a site beside an interstitial Ta atom, at the boundary: in this narrow cell it can travel through its periodic image, by a closed row of displaced atoms or by leaving a part of itself behind, which is no lone defect's route. Such forms, and the hops whose proposed paths do so, were set aside. ", "r²SCAN": -0.95, "PBEsol": -0.94, "RPBE": -0.83}, {"member": "Σ11 (332)[1-10] symmetric tilt boundary", "r²SCAN": -0.93, "PBEsol": -0.95, "RPBE": -0.84}, {"member": "Σ9 (114)[1-10] symmetric tilt boundary", "note": "For Cu as an interstitial, or on a site beside an interstitial Ta atom, at the boundary: in this narrow cell it can travel through its periodic image, by a closed row of displaced atoms or by leaving a part of itself behind, which is no lone defect's route. Such forms, and the hops whose proposed paths do so, were set aside. For Cu as an interstitial, or on a site beside an interstitial Ta atom, at the boundary: its highest hop along [1-10] moves 5 atoms at once, by 8.4 Å in all, in a cell only 8.6 Å wide, so its barrier may depend on that width.", "r²SCAN": -0.76, "PBEsol": -0.8, "RPBE": -0.71}, {"member": "Σ3 (111)[1-10] symmetric tilt boundary", "note": "For Cu as an interstitial, or on a site beside an interstitial Ta atom, at the boundary: in this narrow cell it can travel through its periodic image, by a closed row of displaced atoms or by leaving a part of itself behind, which is no lone defect's route. Such forms, and the hops whose proposed paths do so, were set aside. For Cu as an interstitial, or on a site beside an interstitial Ta atom, at the boundary: its highest hop along [1-10] moves 7 atoms at once, by 10.2 Å in all, in a cell only 9.3 Å wide, so its barrier may depend on that width.", "r²SCAN": -1.35, "PBEsol": -1.27, "RPBE": -1.17}, {"member": "Σ5 (310)[001] symmetric tilt boundary", "r²SCAN": -0.8, "PBEsol": -0.85, "RPBE": -0.74}, {"member": "Σ5 (210)[001] symmetric tilt boundary", "r²SCAN": -0.82, "PBEsol": -0.76, "RPBE": -0.73}], "agreement": {"margin": 0.05, "all methods": {"on_each_member's_sign": {"agree": 7, "disagree": 0}, "on_each_pair's_order": {"agree": 17, "disagree": 0, "too_close_to_tell": 4}}, "PBEsol against r²SCAN": {"on_each_member's_sign": {"agree": 7, "disagree": 0}, "on_each_pair's_order": {"agree": 17, "disagree": 0, "too_close_to_tell": 4}, "mean_difference": 0.00714, "mean_absolute_difference_as_percent_of_the_mean_size": 4.8, "mean_absolute_difference_in_changes_between_members_as_percent_of_their_mean_size": 14.3}, "RPBE against r²SCAN": {"on_each_member's_sign": {"agree": 7, "disagree": 0}, "on_each_pair's_order": {"agree": 17, "disagree": 0, "too_close_to_tell": 4}, "mean_difference": 0.0857, "mean_absolute_difference_as_percent_of_the_mean_size": 10.6, "mean_absolute_difference_in_changes_between_members_as_percent_of_their_mean_size": 15.6}}}, {"quantity": "activation energy in the easiest direction less the perfect crystal's, in eV", "methods_and_checks": ["r²SCAN forms and saddles in the DFT code, from a learned potential's search, with the other methods as single points on those structures, scaled to their own lattices. They're at 0 K, with one defect in a small periodic cell. Each activation energy counts from the lowest state in its own cell, so a boundary that binds the mover can have a higher one than the crystal and still carry more. H, B, C, N and O were made to travel only as interstitials. This sort missed its lab check, of activation energies in metals. Differences between guests in one metal were off by 0.41 eV, or 148% of their measured size. Differences between metals' self-diffusion were off by 0.50 eV, or 54% of their measured size. Most guests' measurements are of the triple product, which includes segregation, and were compared with the route's top over the guest in the perfect crystal. The median of three of our higher-energy boundaries stood for a polycrystal. Each was taken in its easiest direction, though a real polycrystal needs the harder ones too."], "members": [{"member": "Σ3 (112)[1-10] symmetric tilt boundary", "r²SCAN": -0.11, "PBEsol": -0.2, "RPBE": -0.15}, {"member": "Σ7 (321)[-111] symmetric tilt boundary", "note": "For Cu in place of Ta, with one Ta vacancy, at the boundary: in this narrow cell it can travel through its periodic image, by a closed row of displaced atoms or by leaving a part of itself behind, which is no lone defect's route. Such forms, and the hops whose proposed paths do so, were set aside. For Cu as an interstitial, or on a site beside an interstitial Ta atom, at the boundary: in this narrow cell it can travel through its periodic image, by a closed row of displaced atoms or by leaving a part of itself behind, which is no lone defect's route. Such forms, and the hops whose proposed paths do so, were set aside. ", "r²SCAN": -1.68, "PBEsol": -1.92, "RPBE": -1.85}, {"member": "Σ11 (332)[1-10] symmetric tilt boundary", "r²SCAN": -0.3, "PBEsol": -0.55, "RPBE": -0.56}, {"member": "Σ9 (114)[1-10] symmetric tilt boundary", "note": "For Cu as an interstitial, or on a site beside an interstitial Ta atom, at the boundary: in this narrow cell it can travel through its periodic image, by a closed row of displaced atoms or by leaving a part of itself behind, which is no lone defect's route. Such forms, and the hops whose proposed paths do so, were set aside. For Cu as an interstitial, or on a site beside an interstitial Ta atom, at the boundary: its highest hop along [1-10] moves 5 atoms at once, by 8.4 Å in all, in a cell only 8.6 Å wide, so its barrier may depend on that width.", "r²SCAN": -0.54, "PBEsol": -0.71, "RPBE": -0.63}, {"member": "Σ3 (111)[1-10] symmetric tilt boundary", "note": "For Cu as an interstitial, or on a site beside an interstitial Ta atom, at the boundary: in this narrow cell it can travel through its periodic image, by a closed row of displaced atoms or by leaving a part of itself behind, which is no lone defect's route. Such forms, and the hops whose proposed paths do so, were set aside. For Cu as an interstitial, or on a site beside an interstitial Ta atom, at the boundary: its highest hop along [1-10] moves 7 atoms at once, by 10.2 Å in all, in a cell only 9.3 Å wide, so its barrier may depend on that width.", "r²SCAN": -0.2, "PBEsol": -0.57, "RPBE": -0.48}, {"member": "Σ5 (310)[001] symmetric tilt boundary", "r²SCAN": -0.68, "PBEsol": -0.79, "RPBE": -0.8}, {"member": "Σ5 (210)[001] symmetric tilt boundary", "r²SCAN": -0.28, "PBEsol": -0.47, "RPBE": -0.43}], "agreement": {"margin": 0.05, "all methods": {"on_each_member's_sign": {"agree": 7, "disagree": 0}, "on_each_pair's_order": {"agree": 18, "disagree": 1, "too_close_to_tell": 2}}, "PBEsol against r²SCAN": {"on_each_member's_sign": {"agree": 7, "disagree": 0}, "on_each_pair's_order": {"agree": 18, "disagree": 1, "too_close_to_tell": 2}, "mean_difference": -0.203, "mean_absolute_difference_as_percent_of_the_mean_size": 37.5, "mean_absolute_difference_in_changes_between_members_as_percent_of_their_mean_size": 20.1}, "RPBE against r²SCAN": {"on_each_member's_sign": {"agree": 7, "disagree": 0}, "on_each_pair's_order": {"agree": 19, "disagree": 0, "too_close_to_tell": 2}, "mean_difference": -0.159, "mean_absolute_difference_as_percent_of_the_mean_size": 29.3, "mean_absolute_difference_in_changes_between_members_as_percent_of_their_mean_size": 18.7}}}, {"quantity": "activation energy of that mover's dilute flux in the easiest direction less the perfect crystal's, in eV (with the segregation energy counted)", "methods_and_checks": ["r²SCAN forms and saddles in the DFT code, from a learned potential's search, with the other methods as single points on those structures, scaled to their own lattices. They're at 0 K, with one defect in a small periodic cell. Each activation energy counts from the lowest state in its own cell, so a boundary that binds the mover can have a higher one than the crystal and still carry more. H, B, C, N and O were made to travel only as interstitials. This sort missed its lab check, of activation energies in metals. Differences between guests in one metal were off by 0.41 eV, or 148% of their measured size. Differences between metals' self-diffusion were off by 0.50 eV, or 54% of their measured size. Most guests' measurements are of the triple product, which includes segregation, and were compared with the route's top over the guest in the perfect crystal. The median of three of our higher-energy boundaries stood for a polycrystal. Each was taken in its easiest direction, though a real polycrystal needs the harder ones too."], "members": [{"member": "Σ3 (112)[1-10] symmetric tilt boundary", "r²SCAN": -0.18, "PBEsol": -0.26, "RPBE": -0.22}, {"member": "Σ7 (321)[-111] symmetric tilt boundary", "note": "For Cu in place of Ta, with one Ta vacancy, at the boundary: in this narrow cell it can travel through its periodic image, by a closed row of displaced atoms or by leaving a part of itself behind, which is no lone defect's route. Such forms, and the hops whose proposed paths do so, were set aside. For Cu as an interstitial, or on a site beside an interstitial Ta atom, at the boundary: in this narrow cell it can travel through its periodic image, by a closed row of displaced atoms or by leaving a part of itself behind, which is no lone defect's route. Such forms, and the hops whose proposed paths do so, were set aside. ", "r²SCAN": -2.64, "PBEsol": -2.86, "RPBE": -2.68}, {"member": "Σ11 (332)[1-10] symmetric tilt boundary", "r²SCAN": -1.23, "PBEsol": -1.5, "RPBE": -1.41}, {"member": "Σ9 (114)[1-10] symmetric tilt boundary", "note": "For Cu as an interstitial, or on a site beside an interstitial Ta atom, at the boundary: in this narrow cell it can travel through its periodic image, by a closed row of displaced atoms or by leaving a part of itself behind, which is no lone defect's route. Such forms, and the hops whose proposed paths do so, were set aside. For Cu as an interstitial, or on a site beside an interstitial Ta atom, at the boundary: its highest hop along [1-10] moves 5 atoms at once, by 8.4 Å in all, in a cell only 8.6 Å wide, so its barrier may depend on that width.", "r²SCAN": -1.29, "PBEsol": -1.51, "RPBE": -1.33}, {"member": "Σ3 (111)[1-10] symmetric tilt boundary", "note": "For Cu as an interstitial, or on a site beside an interstitial Ta atom, at the boundary: in this narrow cell it can travel through its periodic image, by a closed row of displaced atoms or by leaving a part of itself behind, which is no lone defect's route. Such forms, and the hops whose proposed paths do so, were set aside. For Cu as an interstitial, or on a site beside an interstitial Ta atom, at the boundary: its highest hop along [1-10] moves 7 atoms at once, by 10.2 Å in all, in a cell only 9.3 Å wide, so its barrier may depend on that width.", "r²SCAN": -1.54, "PBEsol": -1.83, "RPBE": -1.65}, {"member": "Σ5 (310)[001] symmetric tilt boundary", "r²SCAN": -1.48, "PBEsol": -1.63, "RPBE": -1.53}, {"member": "Σ5 (210)[001] symmetric tilt boundary", "r²SCAN": -1.09, "PBEsol": -1.24, "RPBE": -1.16}], "agreement": {"margin": 0.05, "all methods": {"on_each_member's_sign": {"agree": 7, "disagree": 0}, "on_each_pair's_order": {"agree": 20, "disagree": 1}}, "PBEsol against r²SCAN": {"on_each_member's_sign": {"agree": 7, "disagree": 0}, "on_each_pair's_order": {"agree": 20, "disagree": 0, "too_close_to_tell": 1}, "mean_difference": -0.197, "mean_absolute_difference_as_percent_of_the_mean_size": 14.6, "mean_absolute_difference_in_changes_between_members_as_percent_of_their_mean_size": 11.0}, "RPBE against r²SCAN": {"on_each_member's_sign": {"agree": 7, "disagree": 0}, "on_each_pair's_order": {"agree": 20, "disagree": 1}, "mean_difference": -0.0757, "mean_absolute_difference_as_percent_of_the_mean_size": 5.6, "mean_absolute_difference_in_changes_between_members_as_percent_of_their_mean_size": 6.9}}}]}